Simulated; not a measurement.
{"formula": "Sr2Sb2O2Te3", "space_group": "C2/m", "property": "band gap", "method": {"name": "HSE06, without phonons or spin–orbit coupling, but for the values that name the coupling", "program": "dft"}, "notes": ["The change that spin–orbit coupling makes to the gap is from HSE06 made self-consistent with it.", "In our tests on 16 gaps under 4 eV, HSE06 with the coupling was 0.2 eV narrower than measured on average, and it can be 1 eV narrower in an ionic crystal.", "Coordinates of k are in the reciprocal axes of the conventional cell."], "values": {"band_gap_eV": 0.57, "gap_type": "indirect", "valence_top_at": "zone-boundary point k = (1, 0, 0)", "conduction_bottom_at": "zone-boundary point k = (0.5, 0.5, 0)", "least_direct_gap_eV": 0.96, "least_direct_gap_at": "zone-boundary point k = (1, 0, 0)", "band_gap_with_spin_orbit_eV": 0.5, "least_direct_gap_with_spin_orbit_eV": 0.78}, "structure": {"cell": {"a": 13.977, "b": 4.225, "c": 9.596, "beta": 121.16}, "sites": [["Sr", "4i", 0.1167, 0, 0.4064], ["Sb", "4i", 0.3103, 0, 0.8535], ["O", "4i", 0.3122, 0, 0.6483], ["Te", "2a", 0, 0, 0], ["Te", "4i", 0.3706, 0, 0.2849]], "relaxed_in": "r²SCAN+rVV10", "starting_structure": "a guess, made by putting other elements into another crystal's structure, and relaxing or resizing it with learned potentials"}, "ground_state": {"method": "r²SCAN+rVV10", "program": "dft", "energy_above_hull_meV_per_atom": 0, "band_gap_eV": 0.37, "band_gap_with_spin_orbit_eV": 0.31, "magnetic_order": "none"}, "notes_on_the_results": {"on_the_method": {"known_error": "In our tests on 27 semiconductors to which it gave under 1 eV, HSE06 missed the measured gap by 0.2 eV on average."}}, "run_times": {"this_property": ["HSE06 single point with band energies (9 atoms, 81 k-points, bands at 6 k-points): 46 s on 16 vCPUs (AMD EPYC).", "HSE06 single point (9 atoms, 24 k-points): 7 s on 16 vCPUs (AMD EPYC).", "HSE06+SOC single point (9 atoms, 24 k-points): 69 s on 16 vCPUs (AMD EPYC).", "Together these used 33 vCPU-minutes."]}}